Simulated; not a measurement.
{"material": "amorphous Si₃₆Sc₂₇Y₂₀Al₁₇ oxide", "family": "silicate, aluminate and oxynitride glasses", "design": {"Al": 17, "Mg": 0, "Sr": 0, "La": 0, "Y": 20, "Sc": 27, "Ta": 0, "Ti": 0, "nitrogen": 0}, "nominal_atomic_percent": {"Si": 13.43, "Sc": 10.07, "Y": 7.46, "Al": 6.34, "O": 62.69}, "method": "One small cell of this glass, which a learned potential quenched from the melt. r²SCAN in the DFT code relaxed the atoms without spin, in a cell whose volume the potential had set, and HSE06 was run on the result. A gap lies between a cell's highest filled and lowest empty levels at Γ, so tail and defect states count. The formation energy is from the elements' crystals and O₂ and N₂ molecules, with no correction. The quench is many orders of magnitude faster than any real melt's, and the glass has no hydrogen or pores, so a deposited film may be denser or lighter. This composition may crystallise or unmix when it is really melted.", "check_against_measurements": "None of these values has been checked against measurements.", "atoms_in_the_cell": {"Al": 5, "O": 52, "Sc": 8, "Si": 11, "Y": 7}, "shows_crystalline_order": false, "formation_energy_ev_per_atom": -3.349, "r2scan_gap_ev": 4.303, "hse06_gap_ev": 5.637, "relaxation": {"converged": true, "steps": 6, "energy_change_ev": -0.112, "largest_force_left_ev_per_angstrom": 0.056}, "structure_from_the_learned_potential": {"cubic_cell_side_angstrom": 10.26, "positions_angstrom": {"Al": [[0.108, 2.518, 5.2], [1.188, 5.38, 4.624], [6.634, 5.713, 1.99], [0.875, 8.714, 0.074], [2.496, 7.481, 6.094]], "O": [[9.95, 9.297, 6.171], [1.178, 1.12, 5.445], [4.963, 1.931, 2.772], [2.481, 1.544, 2.327], [3.883, 4.549, 7.165], [4.091, 3.697, 4.844], [3.477, 2.235, 8.528], [0.468, 4.822, 9.402], [6.589, 9.661, 7.245], [9.65, 2.38, 3.598], [2.993, 6.077, 5.077], [3.265, 6.162, 9.663], [7.014, 0.62, 4.976], [4.109, 0.873, 0.449], [2.27, 9.022, 5.4], [7.018, 2.063, 7.544], [9.725, 5.645, 4.099], [7.346, 2.349, 1.202], [0.313, 9.559, 3.61], [7.6, 4.433, 2.922], [7.012, 5.016, 0.39], [5.431, 8.713, 5.239], [8.194, 7.308, 5.92], [6.718, 7.233, 8.798], [8.793, 0.378, 9.124], [3.735, 7.439, 7.328], [6.055, 7.358, 1.149], [0.191, 2.877, 1.01], [2.886, 3.798, 0.528], [8.001, 4.785, 7.253], [8.718, 0.136, 1.725], [9.633, 7.442, 8.094], [1.249, 3.807, 5.444], [7.211, 3.513, 5.236], [7.334, 6.949, 3.227], [9.576, 5.779, 1.243], [8.578, 3.427, 9.437], [1.941, 8.394, 8.992], [1.595, 4.917, 2.857], [0.83, 2.267, 8.818], [1.257, 7.534, 1.333], [4.957, 5.507, 2.617], [4.568, 8.554, 9.474], [9.283, 8.434, 0.282], [4.212, 9.588, 2.663], [9.201, 2.379, 6.492], [5.768, 3.164, 9.496], [5.619, 5.969, 5.568], [0.787, 6.867, 5.922], [1.087, 0.124, 0.539], [4.61, 0.843, 6.419], [6.79, 9.568, 10.22]], "Sc": [[9.637, 4.251, 2.517], [1.542, 5.615, 0.75], [7.704, 5.525, 4.773], [2.257, 1.765, 10.229], [6.266, 7.572, 6.802], [8.408, 0.54, 7.238], [0.304, 0.941, 2.225], [4.013, 4.169, 9.153]], "Si": [[0.91, 9.798, 5.098], [9.683, 7.649, 6.537], [5.822, 10.198, 5.82], [4.244, 5.082, 5.671], [3.33, 7.605, 8.916], [10.214, 3.284, 9.673], [6.051, 8.107, 10.003], [7.78, 3.267, 6.737], [7.148, 3.411, 0.054], [3.979, 0.8, 2.09], [8.421, 9.864, 0.223]], "Y": [[5.099, 7.747, 3.245], [5.348, 1.018, 8.786], [3.603, 3.782, 2.677], [3.01, 2.4, 6.408], [8.669, 5.905, 9.209], [7.107, 2.178, 3.364], [9.502, 7.63, 2.487]]}}, "structure_relaxed_by_dft": {"cubic_cell_side_angstrom": 10.26, "positions_angstrom": {"Al": [[0.107, 2.508, 5.192], [1.171, 5.36, 4.614], [6.618, 5.706, 1.982], [0.893, 8.725, 0.092], [2.473, 7.474, 6.099]], "O": [[9.946, 9.291, 6.164], [1.187, 1.118, 5.445], [4.976, 1.914, 2.769], [2.491, 1.53, 2.311], [3.879, 4.563, 7.179], [4.075, 3.705, 4.865], [3.5, 2.28, 8.551], [0.476, 4.836, 9.404], [6.594, 9.664, 7.272], [9.641, 2.383, 3.597], [2.989, 6.082, 5.077], [3.28, 6.184, 9.688], [6.997, 0.612, 5.005], [4.101, 0.882, 0.439], [2.27, 9.016, 5.396], [7.019, 2.064, 7.538], [9.708, 5.615, 4.079], [7.37, 2.379, 1.223], [0.331, 9.574, 3.6], [7.599, 4.434, 2.924], [7.024, 5.017, 0.39], [5.411, 8.719, 5.279], [8.19, 7.3, 5.898], [6.688, 7.227, 8.783], [8.799, 0.378, 9.119], [3.707, 7.428, 7.337], [6.009, 7.331, 1.128], [0.235, 2.885, 0.988], [2.903, 3.813, 0.53], [8.019, 4.778, 7.224], [8.72, 0.134, 1.716], [9.633, 7.435, 8.078], [1.241, 3.801, 5.461], [7.18, 3.509, 5.225], [7.326, 6.944, 3.2], [9.586, 5.779, 1.241], [8.596, 3.447, 9.447], [1.935, 8.406, 8.993], [1.596, 4.912, 2.858], [0.859, 2.29, 8.792], [1.274, 7.532, 1.337], [4.957, 5.489, 2.625], [4.554, 8.579, 9.471], [9.301, 8.431, 0.277], [4.257, 9.569, 2.621], [9.173, 2.356, 6.457], [5.78, 3.152, 9.523], [5.612, 5.976, 5.563], [0.76, 6.863, 5.901], [1.064, 0.137, 0.542], [4.601, 0.851, 6.445], [6.8, 9.543, 10.231]], "Sc": [[9.613, 4.232, 2.492], [1.541, 5.61, 0.768], [7.697, 5.489, 4.749], [2.259, 1.8, 10.252], [6.28, 7.562, 6.79], [8.393, 0.54, 7.234], [0.292, 0.953, 2.212], [4.045, 4.211, 9.193]], "Si": [[0.911, 9.8, 5.094], [9.667, 7.652, 6.527], [5.815, 10.203, 5.859], [4.237, 5.09, 5.686], [3.326, 7.616, 8.922], [10.236, 3.29, 9.655], [6.029, 8.104, 9.997], [7.774, 3.26, 6.715], [7.17, 3.418, 0.066], [3.991, 0.79, 2.08], [8.426, 9.851, 0.213]], "Y": [[5.123, 7.739, 3.261], [5.326, 1.039, 8.805], [3.6, 3.757, 2.682], [2.999, 2.435, 6.44], [8.686, 5.892, 9.211], [7.13, 2.155, 3.379], [9.508, 7.613, 2.477]]}}, "run_times": ["a learned potential's quench at 7 K/ps in LAMMPS, 4 melts to a run, 4 runs (402 atoms): 3,933 to 4,648 s each on 4 vCPUs (AMD EPYC).", "a learned potential's quench of 6 small cells in LAMMPS (83 atoms): 289 s on 4 vCPUs (AMD EPYC).", "r²SCAN relaxation, 6 runs (78 to 83 atoms): 50 to 80 s each on 16 vCPUs (AMD EPYC, Intel Xeon).", "r²SCAN single point, 6 runs (78 to 83 atoms): 6 to 13 s each on 16 vCPUs (AMD EPYC).", "HSE06 single point, 6 runs (78 to 83 atoms): 21 to 26 s each on 16 vCPUs (AMD EPYC)."]}